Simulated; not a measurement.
{"formula": "K2CeSi3O9", "space_group": "P6_3/m", "property": "effective masses", "method": {"name": "r²SCAN without spin–orbit coupling or phonons, as the bare bands' conductivity masses, averaged over each edge's carriers at 300 K", "program": "The DFT code and BoltzTraP2 26.3.1"}, "notes": ["A carrier's mass is the harmonic mean over directions.", "The distance to the next band is the least at one k-point, among the states within 0.1 eV of the edge.", "A density-of-states mass gives the effective density of states at 300 K, and can lie under the conductivity mass where a band isn't parabolic.", "Values are capped at 50 mₑ. A heavier mass is only rough, and the interpolation's noise can make it far too light.", "The remaining notes are on the crystal's structure and ground state.", "The gap in r²SCAN is typically 20 to 30% too narrow, by our tests."], "caution": "Some of these results are doubtful; see the notes after them.", "structure": {"cell": {"a": 7.074, "c": 10.53}, "sites": [["K", "4f", "1/3", "2/3", 0.0517], ["Ce", "2b", 0, 0, 0], ["Si", "6h", 0.3955, 0.1202, 0.25], ["O", "6h", 0.481, 0.3833, 0.25], ["O", "12i", 0.0106, 0.7435, 0.6204]], "relaxed_in": "r²SCAN", "starting_structure": "a guess, made by putting other elements into another crystal's structure, and relaxing or resizing it with learned potentials"}, "values": {"electron_mass_mₑ": "over 50", "electron_masses_by_direction_mₑ": {"in the ab plane": "over 50", "along c": "over 50"}, "electron_density_of_states_mass_mₑ": 41, "effective_density_of_conduction_states_at_300_K_per_cm3": 6.5e+21, "conduction_bottom_at": "K", "distance_to_the_next_conduction_band_eV": 0.0, "hole_mass_mₑ": 4.1, "hole_masses_by_direction_mₑ": {"in the ab plane": 18, "along c": 1.6}, "hole_density_of_states_mass_mₑ": 9.3, "effective_density_of_valence_states_at_300_K_per_cm3": 7.1e+20, "valence_top_at": "M", "distance_to_the_next_valence_band_eV": 0.0}, "ground_state": {"method": "r²SCAN", "program": "dft", "energy_above_hull_meV_per_atom": 0, "magnetic_order": "none"}, "notes_on_the_results": {"notes": ["The conduction band comes within 0.02 eV of its bottom at M too.", "Electrons, whose edge lies at K: 39000 mₑ in the ab plane and 250 along c, with a harmonic mean of 750. Their band comes within 0.02 eV of that edge at M, where the gap counts as direct. Their density-of-states mass, with all bands and valleys, is 40.8 mₑ. At the edge's own wavevector, the next band lies 0.02 eV higher. Among the states within 0.1 eV of the edge, that vertical distance falls to zero.", "The gap of these bands, 2.38 eV, is well under HSE06's with spin–orbit coupling, 4.00, so their edges may be other states than the real ones, or have other shapes.", "The conduction band may be cerium's 4f, which r²SCAN misplaces."], "on_the_method": {"known_error": "We have no test on bands as narrow as its electrons' and holes', whose masses depend strongly on the functional, and whose real carriers often hop as small polarons."}}, "run_times": {"this_property": ["r²SCAN single point with band energies, 5 runs (30 atoms, 48 k-points): from 12 s (bands at 24 k-points) to 66 s (bands at 320 k-points) on 16 vCPUs, summing to 3.1 min.", "r²SCAN single point with band energies (30 atoms, 48 k-points, bands at 1 k-point): 25 s on 4 vCPUs (Intel Xeon).", "BoltzTraP2, band interpolation and Boltzmann transport (30 atoms, 15 bands, 300 irreducible k-points): 6 s on 4 vCPUs (Intel Xeon).", "Together these used 52 vCPU-minutes."]}}